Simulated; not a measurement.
{"property": "nucleation of a metal on a surface: a small cluster, flat against heaped", "metal": "Pt", "atoms": 2, "substrate": "TiN(111), with a full layer of O in the places of the next N", "series": ["Pt clusters on TiN(111), with a full layer of O in the places of the next N, by the number of atoms", "Clusters of 2 atoms on TiN(111), with a full layer of O in the places of the next N, by the metal", "Clusters of 2 Pt atoms, by the substrate"], "slab": "The slab was cut from the bulk crystal, with 7 atomic layers, of which 4 are Ti. The lowest 3 are held at the bulk's places. A held layer of O covers its back. Its cell has 108 atoms. The full, ordered layer is an idealised ending.", "method": "Plane-wave PAW DFT, with a dipole correction, a 3×3 k-mesh and 0.15 eV of Gaussian smearing, from which the energies are extrapolated to none. r²SCAN+rVV10 (cutoff 570 eV) chose the structures. RPBE (510 eV) and PBEsol (510 eV) relaxed those again wherever they give a value, with no wider search. All are on r²SCAN+rVV10's lattice. In the DFT code each final energy had a search for lower electronic states with collinear spins, which doesn't try every magnetic order. There is no spin–orbit, zero-point or thermal term, and no vibrations were calculated. The free atom is in each method's lowest state, which needn't be the real atom's.", "search": "The learned potentials PET-MAD-S v1.6.0 and PET-OMat-S v1.0.0 (with D3) and a third one relaxed 350 random, grown and altered starts, and any that split or came within 4.3 Å of its periodic image was dropped. r²SCAN+rVV10 at 450 eV on a 2×2 k-mesh shifted off Γ began to relax 18 of their low structures, and went on with 7, of which 3 had the full settings. A potential also chose some of the relaxations' steps, but every structure here ends on DFT's own forces (at most 0.06 eV/Å, or 0.08 in the other relaxed methods).", "definitions": "A cluster is heaped if an atom sits on top of others, or stands over 1.2 Å above one and clearly further from the slab, so an upright one counts. Any other is called flat, and can be tilted, puckered or even three-dimensional. Either may be a saddle. One under which a bond of the slab has parted counts apart, as reacted. Reactions, alloying and defects weren't searched for. But for their difference, the energies are of the lower of flat and heaped, and a positive binding is a gain.", "known_errors": "This method missed our own marks against measurements. In r²SCAN+rVV10, dimers' binding on metals had a median error of 47% (0.09 eV; always guessing the measured median gives 34%), too strong in 6 of 14, with the right sign in 10 of 11 changes over 0.1 eV. Lone atoms' binding, nearly all on metals, had a median error of 26% (0.53 eV; always guessing the measured median gives 15%), too strong in 21 of 26, with the right sign in 48 of 62 changes over 0.1 eV. Whether the flat cluster of six is the lower gave the observed wetting in 50 of 59 pairs, and wrongly said 'wets' in 9 and 'does not wet' in 0, while guessing that metals alone are wetted gets 50. No nitride, silica or passivated face was among these. A search of twice the effort from another seed, on 25 random pairs of this sort, ended over 0.1 eV lower for 8 of 129 structures and as much higher for 1 (by at most 1.2 eV, or 11% of that one's binding against free atoms). It found 6 forms that the first hadn't, and missed 3. With a denser mesh (and a metal one layer thicker) or a wider sheet, the binding per atom of 12 clusters of four against free atoms moved by at most 0.09 eV (2%). Heaped less flat moved by at most 0.11 eV (10% of its mean size), but for one case whose new search missed the lowest heap, by 2.0 eV.", "doubts": ["Some of these results are doubtful; see the notes after them."], "energies_eV": {"heaped less flat, for the whole cluster (positive if flat is lower)": {"r²SCAN+rVV10": 0.08, "RPBE": -0.39, "PBEsol": 0.12}, "binding per atom, against lone adatoms": {"r²SCAN+rVV10": 0.81, "PBEsol": 0.86}, "binding of the last atom, against a lone adatom": {"r²SCAN+rVV10": 1.63, "PBEsol": 1.71}, "energy per atom over the bulk metal": {"r²SCAN+rVV10": 3.5, "RPBE": 2.96, "PBEsol": 3.53}, "binding per atom, against free atoms": {"r²SCAN+rVV10": 2.61, "RPBE": 1.87, "PBEsol": 2.89}}, "agreement_on_the_sign": {"heaped less flat, for the whole cluster (positive if flat is lower)": "the methods disagree", "binding per atom, against lone adatoms": "all 2 methods agree"}, "changes_of_form": ["Of the heaped structures that r²SCAN+rVV10 followed, 3 reacted with the surface. So the one that is given may be barely stable, or a saddle."], "reacted_over_the_lowest_intact_in_r²SCAN+rVV10_eV": -2.3, "structures_in_r²SCAN+rVV10": {"surface_cell_ang": [[10.35, 0.0], [-5.17, 8.96]], "flat": {"shape": "a line", "raised_atoms": 0, "distances_between_neighbours_ang": [2.45], "each_atom's_nearest_in_the_slab_ang": ["O 1.98", "O 1.95"], "heights_over_the_clean_slab's_highest_atom_but_H_ang": [1.44, 1.99], "largest_move_of_a_slab_atom_but_H_ang": 0.36, "bader_charge_e": 0.21, "atoms'_Hirshfeld_moments_muB": [0.0, 0.0], "moment_of_the_cell_muB": 0.0, "work_function_eV": 4.97, "binding_within_the_cluster_lifted_off_and_frozen_eV": 3.47, "binding_of_that_frozen_cluster_to_the_slab_eV": 1.74, "distance_to_its_periodic_image_ang": 8.4, "atoms_from_its_middle_ang": ["Pt 0.02 1.19 -0.27", "Pt -0.02 -1.19 0.27"], "nearest_slab_atoms_ang": ["O 0.31 -1.02 -1.64", "O 0.36 2.59 -1.64", "Ti 1.12 0.76 -2.47", "Ti -1.39 2.17 -2.44", "O -2.40 0.69 -1.72", "O -2.30 -2.29 -1.72", "O 0.32 -3.77 -1.72", "O 2.95 0.75 -1.70", "Ti -1.44 -0.77 -2.70"]}, "heaped": {"shape": "a line", "raised_atoms": 1, "distances_between_neighbours_ang": [2.35], "each_atom's_nearest_in_the_slab_ang": ["O 3.59", "O 1.99"], "heights_over_the_clean_slab's_highest_atom_but_H_ang": [3.21, 1.54], "largest_move_of_a_slab_atom_but_H_ang": 0.28, "bader_charge_e": -0.09, "atoms'_Hirshfeld_moments_muB": [0.9, 0.2], "moment_of_the_cell_muB": 1.0, "work_function_eV": 5.46, "binding_within_the_cluster_lifted_off_and_frozen_eV": 3.67, "binding_of_that_frozen_cluster_to_the_slab_eV": 1.46, "distance_to_its_periodic_image_ang": 8.9, "atoms_from_its_middle_ang": ["Pt -0.41 0.71 0.84", "Pt 0.41 -0.71 -0.84"], "nearest_slab_atoms_ang": ["O 1.06 -1.84 -2.35", "Ti 1.74 -0.10 -3.03", "Ti -0.78 -1.56 -3.04", "O 0.92 1.53 -2.40", "O -1.79 -0.03 -2.40"]}, "reacted": {"shape": "a line", "distances_between_neighbours_ang": [2.5], "each_atom's_nearest_in_the_slab_ang": ["O 1.99", "Ti 2.26"], "heights_over_the_clean_slab's_highest_atom_but_H_ang": [1.58, 3.06], "slab_bonds_parted": {"N–Ti": 3, "Ti–Ti": 3}, "largest_move_of_a_slab_atom_but_H_ang": 1.76, "bader_charge_e": -0.6, "atoms'_Hirshfeld_moments_muB": [0.0, 0.0], "moment_of_the_cell_muB": 0.0, "work_function_eV": 4.85, "distance_to_its_periodic_image_ang": 8.5, "atoms_from_its_middle_ang": ["Pt 0.51 -0.87 -0.74", "Pt -0.51 0.87 0.74"], "nearest_slab_atoms_ang": ["O 1.11 -1.92 -2.32", "Ti -0.70 1.21 -1.48", "Ti 1.72 -0.15 -3.11", "Ti -0.72 -1.56 -3.11", "O -1.78 -0.16 -2.27", "O 1.02 1.46 -2.27"]}}, "lone_adatom": {"binding_against_the_free_atom_eV": {"r²SCAN+rVV10": 1.79, "PBEsol": 2.03}, "in_r²SCAN+rVV10": {"each_atom's_nearest_in_the_slab_ang": ["O 1.94"], "heights_over_the_clean_slab's_highest_atom_but_H_ang": [1.72], "largest_move_of_a_slab_atom_but_H_ang": 0.29, "bader_charge_e": 0.16, "atoms'_Hirshfeld_moments_muB": [0.0], "moment_of_the_cell_muB": 0.0, "work_function_eV": 4.93}}, "free_atom's_unpaired_electrons": {"r²SCAN+rVV10": 2.0, "RPBE": 2.0, "PBEsol": 2.0}, "bulk_metal_cohesive_energy_eV": {"r²SCAN+rVV10": 6.11, "RPBE": 4.83, "PBEsol": 6.41}, "clean_slab_in_r²SCAN+rVV10": {"work_function_eV": 5.64}, "notes_on_the_results": {"doubts": ["With 1 and 2 Pt a reacted structure lies lower in r²SCAN+rVV10, so the intact ones that the energies use are only metastable.", "The program questioned the state or energy of the free atom in PBEsol (fractionally_occupied_shell)."]}, "run_times": ["relaxations with a learned potential, and not DFT, 6 runs (109 to 110 atoms): 1 to 15 s each on one shared H100.", "search for a cluster's structures on the learned potential PET-MAD-S v1.6.0, 2 runs (109 to 110 atoms): 136 to 467 s each on 8 vCPUs (AMD EPYC, Intel Xeon).", "search for a cluster's structures on the learned potential PET-OMat-S v1.0.0, 2 runs (109 to 110 atoms): 86 to 383 s each on 8 vCPUs (AMD EPYC, Intel Xeon).", "r²SCAN+rVV10 points of a first look at a cluster, in the DFT code, 10 runs (109 to 110 atoms): 82 to 259 s each on 8 vCPUs (AMD EPYC, AMD EPYC 9755, Intel Xeon).", "r²SCAN+rVV10 points of a first look at a cluster (first steps chosen on PET-MAD-S v1.6.0, corrected to them), in the DFT code, 5 runs (109 to 110 atoms): 178 to 321 s each on 8 vCPUs (AMD EPYC, Intel Xeon).", "r²SCAN+rVV10 points of a first look at a cluster (first steps chosen on PET-OMat-S v1.0.0, corrected to them), in the DFT code, 11 runs (109 to 110 atoms): 108 to 301 s each on 8 vCPUs (AMD EPYC, AMD EPYC 9755, Intel Xeon).", "r²SCAN+rVV10 points that relax a cluster (first steps chosen on PET-OMat-S v1.0.0, corrected to them), in the DFT code, 5 runs (109 to 110 atoms): 186 to 727 s each on 8 vCPUs (AMD EPYC, Intel Xeon).", "r²SCAN+rVV10 points that relax a cluster, in the DFT code (110 atoms): 675 s on 8 vCPUs (AMD EPYC).", "r²SCAN+rVV10 points that relax a cluster, with the search for lower states (first steps chosen on PET-OMat-S v1.0.0, corrected to them), in the DFT code, 4 runs (109 to 110 atoms): 929 to 5,931 s each on 32 vCPUs (AMD EPYC, AMD EPYC 9755, Intel Xeon).", "RPBE points that relax a cluster, with the search for lower states (first steps chosen on PET-OMat-S v1.0.0, corrected to them), in the DFT code, 2 runs (110 atoms): 299 to 1,251 s each on 32 vCPUs (AMD EPYC, AMD EPYC 9755).", "PBEsol points that relax a cluster, with the search for lower states (first steps chosen on PET-OMat-S v1.0.0, corrected to them), in the DFT code, 2 runs (110 atoms): 475 to 1,058 s each on 32 vCPUs (AMD EPYC 9755).", "r²SCAN+rVV10 single points of a cluster lifted off its slab, with the search for lower states, in the DFT code, 2 runs (2 atoms): 183 to 210 s each on 8 vCPUs (Intel Xeon).", "r²SCAN+rVV10 relaxation of a clean slab (108 atoms): 559 s on 16 vCPUs (AMD EPYC).", "test of whether clusters break a slab's bonds, on the learned potential PET-MAD-S v1.6.0 (112 atoms): 305 s on 4 vCPUs (AMD EPYC).", "test of whether clusters break a slab's bonds, on the learned potential PET-OMat-S v1.0.0 (112 atoms): 209 s on 4 vCPUs (AMD EPYC).", "drawing of a cluster's random starts, 14 runs (109 to 114 atoms): 1 to 7 s each on 4 vCPUs (AMD EPYC, Intel Xeon).", "r²SCAN+rVV10 points that relax a cluster (first steps chosen on PET-MAD-S v1.6.0, corrected to them), in the DFT code, 2 runs (109 atoms): 88 to 461 s each on 8 vCPUs (AMD EPYC 9755, Intel Xeon).", "r²SCAN+rVV10 points that relax a cluster, with the search for lower states (first steps chosen on PET-MAD-S v1.6.0, corrected to them), in the DFT code, 2 runs (109 atoms): 1,866 to 2,069 s each on 32 vCPUs (Intel Xeon).", "RPBE relaxation of a clean slab, 2 runs (108 atoms): 32 to 301 s each on 16 vCPUs (AMD EPYC).", "RPBE points that relax a cluster, with the search for lower states (first steps chosen on PET-MAD-S v1.6.0, corrected to them), in the DFT code (109 atoms): 810 s on 32 vCPUs (AMD EPYC).", "PBEsol relaxation of a clean slab, 2 runs (108 atoms): 33 to 298 s each on 16 vCPUs (AMD EPYC).", "PBEsol points that relax a cluster, with the search for lower states (first steps chosen on PET-MAD-S v1.6.0, corrected to them), in the DFT code (109 atoms): 427 s on 32 vCPUs (AMD EPYC 9755).", "r²SCAN+rVV10 single point of a clean slab, with the search for lower states, in the DFT code (108 atoms): 525 s on 16 vCPUs (AMD EPYC).", "r²SCAN+rVV10 states of a free atom in the DFT code (1 atoms): 323 s on 8 vCPUs (AMD EPYC).", "r²SCAN+rVV10 relaxation of a bulk metal in the DFT code (1 atoms): 10 s on 8 vCPUs (AMD EPYC).", "RPBE single point of a clean slab, with the search for lower states, in the DFT code (108 atoms): 273 s on 16 vCPUs (AMD EPYC).", "RPBE states of a free atom in the DFT code (1 atoms): 31 s on 8 vCPUs (AMD EPYC).", "RPBE relaxation of a bulk metal in the DFT code (1 atoms): 9 s on 8 vCPUs (AMD EPYC).", "PBEsol single point of a clean slab, with the search for lower states, in the DFT code (108 atoms): 321 s on 16 vCPUs (AMD EPYC).", "PBEsol states of a free atom in the DFT code (1 atoms): 22 s on 8 vCPUs (AMD EPYC).", "PBEsol relaxation of a bulk metal in the DFT code (1 atoms): 7 s on 8 vCPUs (AMD EPYC)."]}